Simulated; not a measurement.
{"material": "Fm-3m Xe(111) on P6₃/mmc BN(0001)", "family": "junctions of semiconductors and insulators", "design": {"substrate": "BN", "film": "Xe", "fit": 1}, "method": "One abrupt interface between two stoichiometric slabs in vacuum, at 0 K, with the film strained to the substrate. Indices are on the axes of each space group's standard setting. Each crystal was relaxed beforehand in r²SCAN+rVV10 in VASP. The learned potential PET-MAD ranked its faces and endings, and with D3 chose the arrangement, and but for magnetic metals and some other magnets set the film's thinning and inner displacements and each slab's far face, which DFT holds as they are. r²SCAN+rVV10 in our DFT code (PAW, 480 eV, dipole correction) relaxed up to 6 Å on each side of the interface, and the same atoms of each slab alone, for up to three pairs of endings. The values are those of the pair with the highest work of separation less the cost of its two cuts, which is the potential's less what the bare slabs gain in DFT. Band edges are those of the unstrained bulk crystals in HSE06, plus any spin–orbit shift from r²SCAN in VASP, lined up by the atoms' potentials in each slab's middle, and followed to the interface along any field there.", "check_against_measurements": {"summary": "The valence offsets were compared with published measurements on 103 pairs, whatever face was measured, and the conduction offsets on 40, many of them derived from measured gaps. They were 0.91 and 0.93 eV off (root mean square). Half of the valence offsets were within 0.38 eV, but 19 missed by over 1 eV, and the worst by 3.9 eV. Sorted afterwards, those with a face that is said to be made neutral by a partly filled plane, or with a warning of a field, did no better than predicting no change, and those with a gap of over 6 eV were about 1.2 eV off. The work and the dipole are unchecked. About a fifth of the library was added after this comparison: most of its magnets, ordered alloys and semimetals, every crystal of over 24 atoms, and those with Pr, Nd or a noble gas.", "properties": {"valence offset": {"bar": "missed, with a mean error in a change of 0.92 eV, against a bar of 0.35 and 1.76 for predicting no change", "least_change_taken_as_resolved": "0.95 eV"}, "conduction offset": {"bar": "missed, with a mean error in a change of 0.70 eV, against a bar of 0.35 and 1.42 for predicting no change", "least_change_taken_as_resolved": "0.95 eV"}}}, "known_limit": "Our DFT code often warns that a k-mesh, which is shifted off Γ, lacks the crystal's symmetry. For 107 bulk crystals with that warning, the HSE06 gaps were within 0.1 eV of VASP's. Its effect on the slabs is untested.", "warnings": ["Nothing tests how far the two crystals would react in time, or whether this interface could be grown. Other faces, endings or oxygen contents can give very different values."], "substrate": {"formula": "BN", "space_group": "P6_3/mmc", "lattice_lengths_A": [2.502, 2.502, 6.471], "face": "(0001)", "cells_in_the_ending": 1, "outer_planes_before_relaxing": "BN, BN at 3.2 Å", "on_the_relaxed_bare_face": "each element's outermost atom lies at a depth of 0.0 Å for B and 0.0 Å for N", "hse06_gap_eV": 5.52, "r2scan_rvv10_gap_without_spin_orbit_coupling_eV": 4.72, "spin_orbit_coupling_included": false, "bare_ionisation_energy_eV": 6.58, "bare_electron_affinity_eV": 1.07}, "film": {"formula": "Xe", "space_group": "Fm-3m", "lattice_lengths_A": [6.121, 6.121, 6.121], "face": "(111)", "cells_in_the_ending": 1, "outer_planes_before_relaxing": "Xe, Xe at 3.5 Å", "note": "The lattice lengths are the unstrained crystal's, and the bare levels the strained film's.", "hse06_gap_eV": 6.97, "r2scan_rvv10_gap_without_spin_orbit_coupling_eV": 6.83, "spin_orbit_coupling_included": true, "bare_ionisation_energy_eV": 7.96, "bare_electron_affinity_eV": 0.99}, "fit": "1 cell of Xe(111) on 3 of BN(0001), with [1-10] along [1-100], in 16.3 Å² and 42 atoms; the film is strained by +0.1% and +0.1% in the plane and +0.1% along its normal", "values": {"valence_offset_eV": -1.32, "conduction_offset_eV": 0.13, "work_of_separation_J_per_m2": 0.19, "shortest_distance_across_A": 3.95, "interface_dipole_eV": 0.06, "alignment": "between types I and II, as the two conduction edges are nearly level"}, "standard_errors": {}, "definitions": {"valence_offset_eV": "The film's valence edge less the substrate's.", "conduction_offset_eV": "The film's conduction edge less the substrate's.", "work_of_separation_J_per_m2": "The energy to part the interface into two relaxed slabs, with the film still strained.", "shortest_distance_across_A": "The shortest distance between an atom of the substrate and one of the film.", "interface_dipole_eV": "How far joining raises the film's levels against the substrate's, from where a common vacuum level puts them."}, "search": ["the learned potential PET-MAD, with D3's dispersion, relaxed 32 placings, and has a work of separation of 0.13 J/m² for this one", "BN ends, before relaxing and in one cell of its face, in BN, BN at 3.2 Å"], "other_endings": [], "bonding": "shortest distance across 3.95 Å (Xe–B, the film's atom first); contacts within 1.17 times their covalent radii and 0.7 Å of both atoms' shortest: none", "structure": {"cell_A": [[0.0, 4.334, 0.0], [-3.753, -2.167, 0.0], [0.0, 0.0, 51.84]], "symbols": "B N B N B N B N B N B N B N B N B N B N B N B N B N B N B N B N B N B N Xe Xe Xe Xe Xe Xe", "substrate_atoms": 36, "positions_from_the_learned_potential_A": [[-2.49, 1.44, 6.79], [-1.23, 0.72, 6.79], [-1.26, 0.71, 10.12], [-2.51, 1.44, 10.11], [-2.5, 1.44, 13.48], [-1.25, 0.72, 13.48], [-1.25, 0.72, 16.72], [-2.5, 1.44, 16.72], [-2.5, 1.46, 20.08], [-1.25, 0.73, 20.08], [-1.28, 0.75, 23.43], [-2.53, 1.47, 23.43], [-3.74, -0.72, 6.79], [-2.49, 2.89, 6.79], [-2.51, 2.88, 10.12], [-0.01, 1.44, 10.11], [-3.75, -0.72, 13.48], [-2.5, -1.44, 13.48], [-2.5, -1.44, 16.72], [-3.75, -0.72, 16.72], [-3.75, -0.71, 20.08], [-2.5, -1.43, 20.08], [-2.53, -1.42, 23.43], [-0.03, 1.47, 23.44], [-1.23, 3.61, 6.79], [-3.74, 0.72, 6.79], [-0.01, 2.88, 10.12], [-1.26, 3.6, 10.11], [-1.25, 3.61, 13.48], [0.0, 2.89, 13.48], [0.0, 2.89, 16.72], [-1.25, 3.61, 16.72], [-1.25, -0.71, 20.08], [-3.75, 0.73, 20.08], [-0.03, 2.91, 23.43], [-1.28, -0.7, 23.43], [-3.71, -2.05, 45.05], [-1.2, 2.29, 41.43], [-2.44, 0.13, 37.83], [-3.69, -2.04, 34.29], [-1.2, 2.28, 30.72], [-2.45, 0.1, 27.15]], "relaxed_positions_A": [[-2.49, 1.44, 6.79], [-1.23, 0.72, 6.79], [-1.26, 0.71, 10.12], [-2.51, 1.44, 10.11], [-2.5, 1.44, 13.48], [-1.25, 0.72, 13.48], [-1.25, 0.72, 16.72], [-2.5, 1.44, 16.72], [-2.5, 1.46, 20.08], [-1.25, 0.73, 20.08], [-1.28, 0.75, 23.43], [-2.53, 1.47, 23.43], [-3.74, -0.72, 6.79], [-2.49, 2.89, 6.79], [-2.51, 2.88, 10.12], [-0.01, 1.44, 10.11], [-3.75, -0.72, 13.48], [-2.5, -1.44, 13.48], [-2.5, -1.44, 16.72], [-3.75, -0.72, 16.72], [-3.75, -0.71, 20.08], [-2.5, -1.43, 20.08], [-2.53, -1.42, 23.43], [-0.03, 1.47, 23.44], [-1.23, 3.61, 6.79], [-3.74, 0.72, 6.79], [-0.01, 2.88, 10.12], [-1.26, 3.6, 10.11], [-1.25, 3.61, 13.48], [0.0, 2.89, 13.48], [0.0, 2.89, 16.72], [-1.25, 3.61, 16.72], [-1.25, -0.71, 20.08], [-3.75, 0.73, 20.08], [-0.03, 2.91, 23.43], [-1.28, -0.7, 23.43], [-3.71, -2.05, 45.05], [-1.2, 2.29, 41.43], [-2.44, 0.13, 37.83], [-3.69, -2.04, 34.29], [-1.2, 2.28, 30.72], [-2.45, 0.1, 27.15]], "largest_force_eV_per_A": 0.042}, "run_times": ["structure search with the learned potential PET-MAD and D3 (42 atoms): 124 s on 16 vCPUs (AMD EPYC).", "r²SCAN+rVV10 potentials and edges of a bulk crystal in our DFT code, 2 runs (1 to 4 atoms): 3 to 4 s each on 16 vCPUs (AMD EPYC).", "HSE06 band edges of a bulk crystal in our DFT code, 2 runs (1 to 4 atoms): 4 to 6 s each on 16 vCPUs (AMD EPYC).", "r²SCAN+rVV10 relaxation of a slab in our DFT code, 3 runs (6 to 42 atoms): 13 to 46 s each on 16 vCPUs (AMD EPYC, Intel Xeon).", "r²SCAN+rVV10 single point of a slab in our DFT code, 3 runs (6 to 42 atoms): 8 to 26 s each on 16 vCPUs (AMD EPYC)."]}